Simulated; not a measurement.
{"formula": "Rb5ThF9", "space_group": "Cmc2_1", "property": "Bader charges", "method": {"name": "r²SCAN, with Bader's analysis of the density", "program": "our DFT code", "known_error": "In our tests on over 100 crystals, our DFT code's and VASP's mean charges of an element differed by 0.01 e in the median, and by about 0.3 e at most, in perchlorates, where our DFT code's match a calculation with all the electrons."}, "notes": ["Sites are numbered by element in the order of the structure's list, and are given only where an element's atoms differ by 0.05 e or more.", "A Bader charge is not an oxidation state: in a salt it's usually smaller, and in an alloy it also counts how the atoms share the space.", "Our own script averages the atoms' charges, and gives any maximum of the density on a bond between two like atoms of a non-metal or metalloid to those atoms.", "The values leave out spin–orbit coupling.", "The remaining notes are on the crystal's structure and ground state.", "The gap of a halide in r²SCAN is typically 25 to 35% too narrow, by our tests."], "values": {"mean_charges_e": {"Rb": 0.9, "Th": 3.0, "F": -0.83}, "charges_of_unlike_sites_e": {"F1": -0.88, "F2": -0.84, "F3": -0.84, "F4": -0.82, "F5": -0.82, "F6": -0.83, "F7": -0.82}, "mean_basin_volumes_Å3": {"Rb": 25.4, "Th": 16.6, "F": 16.5}}, "structure": {"cell": {"a": 8.249, "b": 13.285, "c": 10.947}, "sites": [["Rb", "4a", 0, 0.0779, 0], ["Rb", "8b", 0.244, 0.1395, 0.3425], ["Rb", "8b", 0.2457, 0.3971, 0.191], ["Th", "4a", 0, 0.3368, 0.5398], ["F", "4a", 0, 0.019, 0.2524], ["F", "4a", 0, 0.1555, 0.5145], ["F", "4a", 0, 0.2535, 0.7349], ["F", "4a", 0, 0.3009, 0.3332], ["F", "4a", 0, 0.4537, 0.6958], ["F", "8b", 0.175, 0.4635, 0.4692], ["F", "8b", 0.2351, 0.2187, 0.0615]], "relaxed_in": "r²SCAN", "starting_structure": "a guess, made by putting other elements into another crystal's structure, and relaxing or resizing it with learned potentials"}, "ground_state": {"method": "r²SCAN", "program": "our DFT code", "energy_above_hull_meV_per_atom": 0, "magnetic_order": "none"}, "notes_on_the_results": {"notes": ["The basins leave out 3% of the cell, where the density is under 0.001 electrons per bohr³."]}, "run_times": {"this_property": ["Our DFT code, r²SCAN single point with Bader charges (30 atoms, 60 k-points): 35 s on 16 vCPUs (Intel Xeon)."]}}